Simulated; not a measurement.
{"film": "amorphous InGaZnO₄ of low density (4.75 g/cm³)", "defect": "one H in an oxygen vacancy", "series": "Single H atoms in oxygen vacancies in amorphous InGaZnO₄ of low density (4.75 g/cm³), from site to site", "method": "Plane-wave PAW DFT in our DFT code, at the one k-point (¼, ¼, ¼) and at the film's own fixed lattice. r²SCAN found the structures, with the middle of a smooth cutoff at 330 eV in the searches and then at 540 eV. HSE06, DD-PBE0 and HISS are single points at those structures, at 510 eV. DD-PBE0 has 1/ε∞ = 0.337 of exact exchange, by the film's calculated ε∞, and HISS is a double range-separated hybrid. An even number of electrons was relaxed without spin, and then tested for a lower magnetic state in r²SCAN, but in the hybrids only at saddles with a narrow gap. \"HSE06, relaxed\" is no single point, but has each structure converged again in HSE06. At each charge DFT relaxed starting structures about the site, and for a full shell that stayed there a learned potential proposed more. The lowest form at the site was taken, which needn't be the lowest in the cell. Where hops were searched, it then settled, step by step, into any lower minimum that it reaches with its electrons kept, either over less than 0.2 eV or, if that minimum is no hop away, by a way no higher than its lowest hop. Values are for the settled form unless they say otherwise. Only forms with the H on metal were searched, and a hydroxyl beside trapped electrons may lie lower. Further electrons count as the defect's if a metal within 4.2 Å of the H has a good share of them, so their trap may be a new bond beside it. Some starts at −1 moved metals or an O by 1 to 3 Å to make room for one, and how fast such a form arises is unknown. The learned potential followed up only the first round of those starts, and only where that gave a new or lower form. A hop moves an O or H by over 1.5 Å to another site, or changes what an H is bonded to. It keeps any trapped electrons at every minimum and saddle on its way, and in r²SCAN has a barrier back of at least 0.15 eV. Its barrier is r²SCAN's highest saddle over the start, with no zero-point energy or correction for images. Where it has several, those within 0.1 eV of that one were tested too, and some lower ones, as where its prefactor is large. Its rate adds the waiting time over any of them that lengthens the wait by a quarter or more in some method. An untested one may still be the slowest. A rate is along that one way, and counts no time in any minimum but the start. A hop's end may fall further. A single hop may be undone, so these aren't the activation energies of diffusion. Climbing-image nudged elastic bands (NEBs) ran towards the likeliest neighbouring minima. A saddle was sought at each hump, and any that converged was relaxed down both sides, until saddles, or NEBs with no hump, joined the two ends, or a few rounds had run. The lowest hops found are given, with each sort of end in turn. Rates are from harmonic transition-state theory with quantum modes and no thermal expansion, times Skodje and Truhlar's tunnelling factor for a parabolic barrier. A prefactor is one saddle's rate divided by exp(−barrier/kT), so it includes the zero-point energy, which the barrier leaves out. Every method's rate has r²SCAN's prefactor, in which any other mode within 15 cm⁻¹ of zero counts as 15. The modes are the whole cell's, at the lower cutoff. Structures and charges are r²SCAN's. In, Ga and Zn count as bonded to O within 2.65, 2.35 and 2.5 Å, and to H within 2.45, 2.2 and 2.25. A bond to O is broken or made if it passes that by 0.15 Å on both sides. Coordinates are in Å from the O, the vacant site, the H or the middle of two H.", "film's_making": "The film is modelled by 8 cubic, periodic and stoichiometric cells of 168 atoms, with no surface and no hydrogen of their own. A learned potential cooled each from a melt, at 10 K/ps from 1,900 to 700 K, in a swollen box that it then released, which left it less dense, with wider voids. r²SCAN relaxed the cells to zero pressure, though a cube keeps a shear stress of about 1 GPa, and aged them: it put a vacancy (neutral, and +2) or a proton at each O, or a hydride beside each metal atom, relaxed, undid that and relaxed again, and kept any form that was over 0.04 eV lower with no O–O or metal–metal bond. A wider search can still find lower ones. A sputtered or ALD film isn't made so, and its structure may differ.", "known_errors": "At 34 sites r²SCAN's search was repeated with twice the effort and another seed. Of their 50 lowest barriers, 37 stayed within 0.05 eV. The rest moved by a median of 24%, and three several-fold, mostly as the defect began in another form. At the full cutoff and with opposite finite differences, 12 hops' r²SCAN prefactors moved by 0.08 of a decade (root mean square; 20%), but the harmonic approximation itself wasn't tested. Converged again in cells eight times as large, in r²SCAN at the lower cutoff, 61 barriers moved by 0.10 eV (root mean square; 12% of their mean), and most where the defect rearranges the film widely. Nine more had saddles whose filled level lay over r²SCAN's conduction edge or within 0.3 eV of it, and at least four of those ionised. Even with their electrons kept at the defect, the nine fell by 25% on average (17% in HSE06 at those structures), and two by over 75%. At the same structures, 31 r²SCAN barriers differed in VASP by 0.05 eV (root mean square; 6%). Against the RPA at the same structures, 36 barriers of defects with H were on average 12% lower in r²SCAN, and 7 to 8% in HSE06 and DD-PBE0, while HISS's scattered by 12%. For 24 of bare vacancies, the root mean square difference was 5% in HSE06 and DD-PBE0, 10% in r²SCAN and 14% in HISS.", "lab_check": "We found no measured barrier or rate that is known to be this defect's, so these values are unchecked. Models of films' anneals and transistors' drift that were built on like calculations have missed their tests against measurements.", "cell": {"atoms": "In24 Ga24 Zn24 O96", "side_Å": 13.98, "film's_density_g/cm³": 4.75}, "site": "cell 8, site 141 (In2Ga), an O that was chosen at random, apart from its cell's others", "charges": [{"charge": "+1", "start": {"vacant_O_site_in_the_perfect_film": {"its_metals_(and_how_many_O_each_has)": "Ga at 1.83 Å (4 O), In at 2.10 Å (5 O), In at 2.21 Å (6 O)", "Bader_charge_e": -1.32, "electron's_potential_energy_over_the_mean_at_O_eV": 0.06}, "hydrogen_is": "H on metal", "hydrogen": [{"nearest_O_Å": 2.789, "its_metals": "Ga at 1.63 Å (3 O), In at 2.15 Å (4 O)", "Bader_charge_e": -0.47}]}, "search": "36 relaxations at neighbouring places, 15 NEBs and 19 saddles", "hops": [{"hop": "from H on metal to a hydroxyl", "saddles_on_the_way": 1, "H_moves_Å": [1.7], "film's_change": {"furthest_move": "O by 0.93 Å", "move_over_0.5_Å": "2 O and 1 In", "bonds_broken": "1 Zn–O"}, "saddle": {"its_unstable_mode_moves_most": "H", "hydrogen": [{"nearest_O_Å": 1.457, "its_metals": "Ga at 1.89 Å (3 O), In at 2.21 Å (4 O)", "Bader_charge_e": -0.05}], "atoms_within_3.5_Å_of_the_moving_H_xyz": "H 0.00 0.00 0.00; O 1.44 0.08 -0.18; Ga -1.60 0.10 1.00; In -1.11 -0.67 -1.79; In 1.92 -1.68 1.00; O -1.16 1.39 2.27; O 0.65 -0.58 -2.80; O 1.03 -0.68 2.68; Zn 0.70 1.26 2.58; Ga 2.73 1.32 0.47; O -2.07 -1.50 1.94; In 2.04 0.83 -2.37; O -1.90 1.35 -2.30; O 1.72 2.41 1.46; O -3.16 0.86 0.40", "imaginary_wavenumber_cm⁻¹": 1207}, "end": {"hydrogen_is": "a hydroxyl", "hydrogen": [{"nearest_O_Å": 0.974, "next_O_Å": 2.65, "between_those_O_Å": 2.76, "nearest_O's_metals": "Ga at 1.93 Å (4 O), In at 2.21 Å (5 O), In at 2.54 Å (5 O)", "Bader_charge_e": 0.55}], "trapped_electrons": {"of_the_highest_filled_level": "Ga with 3 O has 12% (and gains 0.62 e), In with 4 O has 11% (and gains 0.55 e)", "closest_of_those_metals": "Ga–In at 2.68 Å, against 3.32 in the perfect film"}}, "end_over_the_start_eV": {"r²SCAN": 0.04, "HSE06": 0.01, "DD-PBE0": 0.1, "HISS": 0.17, "HSE06, relaxed": 0.0}, "barrier_eV": {"r²SCAN": 0.96, "HSE06": 1.1, "DD-PBE0": 1.24, "HISS": 1.36, "HSE06, relaxed": 1.08}, "barrier's_range_across_methods": {"eV": 0.4, "percent_of_their_mean": 35}, "zero-point_change_eV": -0.1, "rates": {"100 °C": {"prefactor_THz": 480.0, "log10_of_the_rate_per_second": {"r²SCAN": 1.7, "HSE06": -0.2, "DD-PBE0": -2.1, "HISS": -3.8, "HSE06, relaxed": 0.1}, "range_in_decades": 5.5, "H's_rate_over_D's": 3.6}, "250 °C": {"prefactor_THz": 140.0, "log10_of_the_rate_per_second": {"r²SCAN": 4.9, "HSE06": 3.6, "DD-PBE0": 2.2, "HISS": 1.0, "HSE06, relaxed": 3.8}, "range_in_decades": 3.9, "H's_rate_over_D's": 2.2}, "400 °C": {"prefactor_THz": 90.0, "log10_of_the_rate_per_second": {"r²SCAN": 6.8, "HSE06": 5.7, "DD-PBE0": 4.7, "HISS": 3.7, "HSE06, relaxed": 5.9}, "range_in_decades": 3.0, "H's_rate_over_D's": 1.8}}}, {"hop": "from H on metal to a hydroxyl", "saddles_on_the_way": 1, "H_moves_Å": [2.72], "film's_change": {"furthest_move": "In by 0.67 Å", "move_over_0.5_Å": "1 In"}, "saddle": {"its_unstable_mode_moves_most": "H", "hydrogen": [{"nearest_O_Å": 1.485, "its_metals": "Ga at 1.98 Å (3 O), In at 2.30 Å (4 O)", "Bader_charge_e": -0.04}], "atoms_within_3.5_Å_of_the_moving_H_xyz": "H 0.00 0.00 0.00; O 0.65 -1.15 0.68; Ga -1.09 1.51 0.67; In -0.42 0.81 -2.11; O -1.65 0.15 1.86; In 2.57 -0.13 0.42; In 0.15 -0.45 2.69; O 1.79 0.85 2.15; O 0.05 -1.18 -2.86; Zn -2.51 -1.48 1.31; O 2.69 -1.28 -1.35; O 1.43 1.05 -2.88; O -0.45 2.91 1.73; O -2.53 2.34 -0.06; In 1.06 -3.26 0.38", "imaginary_wavenumber_cm⁻¹": 1303}, "end": {"hydrogen_is": "a hydroxyl", "hydrogen": [{"nearest_O_Å": 0.972, "next_O_Å": 2.74, "between_those_O_Å": 3.12, "nearest_O's_metals": "In at 2.23 Å (4 O), In at 2.27 Å (5 O), In at 2.33 Å (5 O)", "Bader_charge_e": 0.57}], "trapped_electrons": {"of_the_highest_filled_level": "Ga with 3 O has 12% (and gains 0.61 e), In with 4 O has 10% (and gains 0.59 e)", "closest_of_those_metals": "Ga–In at 2.64 Å, against 3.32 in the perfect film"}}, "end_over_the_start_eV": {"r²SCAN": 0.04, "HSE06": 0.0, "DD-PBE0": 0.08, "HISS": 0.15, "HSE06, relaxed": 0.0}, "barrier_eV": {"r²SCAN": 1.51, "HSE06": 1.56, "DD-PBE0": 1.69, "HISS": 1.84, "HSE06, relaxed": 1.55}, "barrier's_range_across_methods": {"eV": 0.33, "percent_of_their_mean": 20}, "zero-point_change_eV": -0.09, "rates": {"100 °C": {"prefactor_THz": 720.0, "log10_of_the_rate_per_second": {"r²SCAN": -5.5, "HSE06": -6.1, "DD-PBE0": -7.9, "HISS": -9.9, "HSE06, relaxed": -6.1}, "range_in_decades": 4.4, "H's_rate_over_D's": 4.3}, "250 °C": {"prefactor_THz": 190.0, "log10_of_the_rate_per_second": {"r²SCAN": -0.3, "HSE06": -0.7, "DD-PBE0": -2.0, "HISS": -3.4, "HSE06, relaxed": -0.7}, "range_in_decades": 3.2, "H's_rate_over_D's": 2.3}, "400 °C": {"prefactor_THz": 120.0, "log10_of_the_rate_per_second": {"r²SCAN": 2.8, "HSE06": 2.4, "DD-PBE0": 1.4, "HISS": 0.3, "HSE06, relaxed": 2.4}, "range_in_decades": 2.5, "H's_rate_over_D's": 1.8}}}, {"hop": "H moves among the metals", "saddles_on_the_way": 1, "H_moves_Å": [3.39], "film's_change": {"furthest_move": "O by 1.22 Å", "move_over_0.5_Å": "3 O, 1 Ga and 1 Zn", "bonds_broken": "1 Zn–O", "bonds_made": "1 Ga–O and 2 Zn–O"}, "saddle": {"its_unstable_mode_moves_most": "H", "hydrogen": [{"nearest_O_Å": 2.494, "its_metals": "In at 1.97 Å (5 O), In at 2.22 Å (5 O)", "Bader_charge_e": -0.49}], "atoms_within_3.5_Å_of_the_moving_H_xyz": "H 0.00 0.00 0.00; In -0.02 0.01 1.97; In 2.15 0.55 -0.02; O 1.71 -1.33 1.24; O -1.96 0.84 1.54; O 1.37 1.64 1.61; O 2.13 -0.66 -1.70; In 0.83 -2.71 -0.11; Zn -2.97 -0.67 0.93; O -0.59 -2.77 -1.66; Ga -2.03 2.57 1.05", "imaginary_wavenumber_cm⁻¹": 104}, "end": {"hydrogen_is": "H on metal", "hydrogen": [{"nearest_O_Å": 2.48, "its_metals": "Zn at 1.92 Å (4 O), In at 2.08 Å (5 O), In at 2.21 Å (5 O)", "Bader_charge_e": -0.49}]}, "end_over_the_start_eV": {"r²SCAN": 1.23, "HSE06": 1.29, "DD-PBE0": 1.38, "HISS": 1.57, "HSE06, relaxed": 1.28}, "barrier_eV": {"r²SCAN": 1.61, "HSE06": 1.63, "DD-PBE0": 1.68, "HISS": 1.82, "HSE06, relaxed": 1.63}, "barrier's_range_across_methods": {"eV": 0.21, "percent_of_their_mean": 13}, "zero-point_change_eV": -0.08, "rates": {"100 °C": {"prefactor_THz": 68.0, "log10_of_the_rate_per_second": {"r²SCAN": -7.9, "HSE06": -8.2, "DD-PBE0": -8.8, "HISS": -10.8, "HSE06, relaxed": -8.2}, "range_in_decades": 2.9, "H's_rate_over_D's": 1.4}, "250 °C": {"prefactor_THz": 45.0, "log10_of_the_rate_per_second": {"r²SCAN": -1.9, "HSE06": -2.0, "DD-PBE0": -2.5, "HISS": -3.9, "HSE06, relaxed": -2.0}, "range_in_decades": 2.0, "H's_rate_over_D's": 1.2}, "400 °C": {"prefactor_THz": 37.0, "log10_of_the_rate_per_second": {"r²SCAN": 1.5, "HSE06": 1.4, "DD-PBE0": 1.0, "HISS": -0.1, "HSE06, relaxed": 1.4}, "range_in_decades": 1.6, "H's_rate_over_D's": 1.2}}}]}], "note_on_the_runs": "A run of rough relaxations has up to four, with the time of all and the steps of the longest.", "run_times": ["rough r²SCAN relaxations of a search, in our DFT code, 9 runs (168 atoms): 386 to 685 s each on 8 vCPUs (AMD EPYC).", "rough r²SCAN bands, with their saddles and descents, in our DFT code, 15 runs (168 atoms): 713 to 3,097 s each on 8 vCPUs (AMD EPYC).", "r²SCAN saddle search and single point, in our DFT code, 3 runs (168 atoms): 415 to 463 s each on 8 vCPUs (AMD EPYC).", "single points in HSE06, DD-PBE0, HISS, with the search for lower states, in our DFT code, 6 runs (168 atoms): 42 to 74 s each on one H200.", "HSE06 saddle search and single point, in our DFT code, 3 runs (168 atoms): 34 to 44 s each on one H200.", "r²SCAN relaxation and single point, in our DFT code, 3 runs (168 atoms): 283 to 397 s each on 8 vCPUs (AMD EPYC).", "HSE06 relaxation and single point, in our DFT code, 3 runs (168 atoms): 24 to 28 s each on one H200.", "the whole cell's rough r²SCAN force constants, by finite differences, in our DFT code, 4 runs (168 atoms): 187 to 226 s each on one H200."]}